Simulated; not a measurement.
{"formula": "BaAl2SiS6", "space_group": "P1", "property": "surface energy and band edges", "of": {"face": "(1 0 0)", "terminations": ["Ba, with S at 0.64 Å beneath it as cut", "S, with Al at 0.42 Å beneath it as cut"]}, "method": {"name": "r²SCAN on a slab", "program": "dft"}, "notes": ["The cut breaks 12.7 Ba–S (3.43 to 3.57 Å) and 2.5 Al–S (2.29 Å) bonds per nm², besides 2.5 Ba–S (4.08 Å) contacts, for the two new faces together.", "The slab's two sides differ, so its energy and stress are their means, and any pair of numbers is in the order of the terminations.", "The slab is bare and stoichiometric. A learned potential (PET-OMat) chose its cut.", "The remaining notes are on the crystal's structure and ground state.", "The gap in r²SCAN is typically 20 to 30% too narrow, by our tests."], "caution": "Some of these results are doubtful; see the notes after them.", "structure": {"cell": {"a": 6.157, "b": 6.241, "c": 6.398, "alpha": 99.28, "beta": 103.82, "gamma": 98.17}, "sites": [["Ba", "1a", 0, 0, 0], ["Al", "1a", 0.5247, 0.3865, 0.8238], ["Al", "1a", 0.7869, 0.5255, 0.4163], ["Si", "1a", 0.3699, 0.8133, 0.556], ["S", "1a", 0.1092, 0.5936, 0.2998], ["S", "1a", 0.2458, 0.1172, 0.5817], ["S", "1a", 0.4219, 0.7231, 0.8681], ["S", "1a", 0.5653, 0.2629, 0.1372], ["S", "1a", 0.6788, 0.858, 0.4637], ["S", "1a", 0.8582, 0.4332, 0.7454]], "relaxed_in": "r²SCAN", "starting_structure": "a guess, made by putting other elements into another crystal's structure, and relaxing or resizing it with learned potentials", "slab": {"atoms": 40, "thickness_A": 23.5, "surface_cell": {"a": 6.24, "b": 6.4, "gamma": 99.3}}}, "values": {"mean_surface_energy_J_per_m2": null, "ionisation_energy_eV": null, "electron_affinity_eV": null}, "ground_state": {"method": "r²SCAN", "program": "dft", "energy_above_hull_meV_per_atom": 0, "magnetic_order": "none"}, "notes_on_the_results": {"notes": ["Those differ slightly, which adds to the error of any difference between the runs, and can by itself fail a check.", "As cut, the slab has an electric field inside, from a polar cut or from charge that passes between its sides, and it wasn't relaxed. Another termination of this face needn't have one. Such a field tilts a slab's levels, and makes its energy depend on its thickness. So its figures are unreliable, and none is given as a value."], "on_the_method": {"known_error": "None applies, since it gives no value."}}, "run_times": {"this_property": ["The learned potential PET-OMat, first guess at the structure, which DFT may not use (10 atoms): 10 s on 4 vCPUs (AMD EPYC).", "The learned potential PET-OMat, screening and relaxations of candidate slabs, 6 runs (at most 128 atoms): from 73 s (1 face) to 7.0 min (20 faces) on 16 vCPUs (AMD EPYC), summing to 16 min.", "r²SCAN single point, 14 runs: from 23 s (50 atoms, 12 k-points, cell with vacuum) to 2.2 min (60 atoms, 45 k-points, cell with vacuum) on 16 vCPUs, summing to 12 min.", "r²SCAN single point, 6 runs (10 atoms): from 9 s (4×4×4 k-mesh) to 12 s (84 k-points) on 4 vCPUs (AMD EPYC), summing to 61 s.", "r²SCAN single point, 2 runs (40 atoms, cell with vacuum): 82 s (16 k-points) and 3.6 min (81 k-points) on 16 vCPUs (AMD EPYC).", "r²SCAN single point with band energies, 2 runs (10 atoms, bands at 1 k-point): 6 s (3×3×3 k-mesh) and 7 s (36 k-points) on 4 vCPUs (AMD EPYC).", "HSE06 single point with band energies (10 atoms, 3×3×3 k-mesh, bands at 4 k-points): 13 s on 16 vCPUs (AMD EPYC).", "Together these used 9.0 vCPU-hours.", "These runs were for 6 cuts of its faces together."]}}